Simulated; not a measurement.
{"formula": "SrTiGeO5", "space_group": "C2/c", "property": "lattice thermal conductivity", "of": {"temperature_K": 300}, "method": {"name": "harmonic phonons by finite displacements in r²SCAN", "program": "Our DFT code for the forces and phonopy 4.13 for the interpolation, with our own scripts for the force constants and sums", "known_error": "In our tests of r²SCAN, 11 of 136 crystals with a measured structure had an imaginary mode, and in 7 crystals whose lowest mode was at 20i to 73i cm⁻¹, VASP's lay within 9 cm⁻¹ of it."}, "notes": ["The remaining notes are on the crystal's structure and ground state.", "In a wide-gap oxide of Ti, V, Nb, Ta, Mo or W, the gap in r²SCAN is typically 0 to 15% below the measured edge of absorption, by our tests."], "caution": "Some of these results are doubtful; see the notes after them.", "structure": {"cell": {"a": 6.797, "b": 9.082, "c": 7.203, "beta": 113.32}, "sites": [["Sr", "4e", 0, 0.329, 0.25], ["Ti", "4a", 0, 0, 0], ["Ge", "4e", 0, 0.6863, 0.25], ["O", "4e", 0, 0.0583, 0.25], ["O", "8f", 0.0982, 0.2051, 0.6036], ["O", "8f", 0.1943, 0.433, 0.9165]], "relaxed_in": "r²SCAN", "starting_structure": "a guess, made by putting other elements into a known structure and scaling its cell"}, "values": {"conductivity_W_per_m_K": null}, "ground_state": {"method": "r²SCAN", "program": "our DFT code", "energy_above_hull_meV_per_atom": 0, "magnetic_order": "none"}, "notes_on_the_results": {"notes": ["No conductivity was calculated, since the Boltzmann equation needs every phonon to be real.", "There are imaginary modes at 3 of the 6 wavevectors that were calculated. The lowest calculated mode is 105i cm⁻¹ at Γ. It has 77% of its kinetic energy on Ti and 18% on O, and moves the atoms mostly along c. Ti moves furthest. So the crystal would distort at 0 K, unless zero-point motion prevents it. Heat can make such a structure stable, which harmonic phonons can't show."]}, "run_times": {"this_property": ["Our DFT code, r²SCAN single point (16 atoms, 96 k-points): 23 s on 4 vCPUs (AMD EPYC).", "Our DFT code, r²SCAN single point, 122 runs: from 7 s (16 atoms, 96 k-points) to 27 s (32 atoms, 48 k-points) on 16 vCPUs (AMD EPYC), summing to 36 min.", "Our DFT code, r²SCAN DFPT permittivity and Born charges with their ground state (16 atoms, 48 k-points, further k-points of its own for the field's response): 10 s on 16 vCPUs (AMD EPYC).", "phonopy, phonon spectrum and thermal properties from given force constants (16 atoms): 17 s on 4 vCPUs (Intel Xeon).", "phonopy, phonon density of states from given force constants (16 atoms): 6 s on 4 vCPUs (Intel Xeon).", "Together these used 9.7 vCPU-hours."]}}